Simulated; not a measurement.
{"material": "Fm-3m ScSb(100) on P6₃mc InN(11-20)", "family": "metals on semiconductors and insulators", "design": {"substrate": "InN", "film": "ScSb", "fit": 1}, "method": "One abrupt interface between two stoichiometric slabs in vacuum, at 0 K, with the film strained to the substrate. Indices are on the axes of each space group's standard setting. Each crystal was relaxed beforehand in r²SCAN+rVV10 in VASP. The learned potential PET-MAD ranked its faces and endings, and with D3 chose the arrangement, and but for magnetic metals and some other magnets set the film's thinning and inner displacements and each slab's far face, which DFT holds as they are. r²SCAN+rVV10 in our DFT code (PAW, 480 eV, dipole correction) relaxed up to 6 Å on each side of the interface, and the same atoms of each slab alone, for up to three pairs of endings. The values are those of the pair with the highest work of separation less the cost of its two cuts, which is the potential's less what the bare slabs gain in DFT. Band edges are those of the unstrained bulk crystals in HSE06, plus any spin–orbit shift from r²SCAN in VASP, lined up by the atoms' potentials in each slab's middle, and followed to the interface along any field there.", "check_against_measurements": {"summary": "The barriers were compared with published measurements on 249 pairs, whatever face was measured and with a pair's two barriers related by its measured gap, and were 0.45 eV off for electrons and 0.53 for holes (root mean square), with the largest misses on wide gaps. Their differences between two substrates under one metal beat predicting none, though for electrons only narrowly without the gaps of over 5 eV, but those between two metals on one substrate didn't: they were 0.44 eV off against 0.38, though 70% of those measured at 0.2 eV or more had the right sign. The works were compared with those of 62 pairs, mostly from liquid drops on ceramics or glass and then raised by 28% (the median by which the solid metals' calculated surface energies exceed their liquids' measured surface tensions), and were 0.76 J/m² too high on average, most of all on nitrides, SiC and diamond, and their differences were worse than predicting none (1.04 against 0.54 J/m²). The dipole is unchecked. Where two metals' barriers were calculated to differ by 0.65 eV or more, the measured difference was typically a third of that, so a ranking of metals is the calculation's, and may not hold in real contacts. The 25 electron barriers that were calculated at 0.6 eV or less, with 1.5 eV or more for holes, were 0.5 eV too low on average. About a fifth of the library was added after this comparison: most of its magnets, ordered alloys and semimetals, every crystal of over 24 atoms, and those with Pr, Nd or a noble gas. Eleven electron barriers with those metals, seven of them Cr's, were then 0.77 eV off, or 0.43 without Cr on BN, which was 2.2 eV too low. Three more were stopped unfinished.", "properties": {"electron barrier": {"bar": "missed, with an error in a change of substrate of 0.63 eV, against a bar of 0.40 and 1.31 for predicting no change", "least_change_taken_as_resolved": "0.65 eV"}, "hole barrier": {"bar": "missed, with an error in a change of substrate of 0.80 eV, against a bar of 0.40 and 1.71 for predicting no change", "least_change_taken_as_resolved": "0.8 eV"}}, "failed": {"a barrier's change between two metals on one substrate": "an error of 0.44 eV, against a bar of 0.40 and 0.38 for predicting no change", "work of separation": "an error in a change of 1.04 J/m², against a bar of 0.45 and 0.54 for predicting no change"}}, "known_limit": "Against measurements of liquid metals on crystals with a gap, this method's works of separation did worse than predicting no change. They are those of ideal, clean faces, and can be many times the measured ones, above all on diamond, SiC and nitrides.", "warnings": ["Nothing tests how far the two crystals would react in time, or whether this interface could be grown. Other faces, endings or oxygen contents can give very different values."], "caution": "Some of these results are doubtful; see the notes after them.", "substrate": {"formula": "InN", "space_group": "P6_3mc", "lattice_lengths_A": [3.54, 3.54, 5.723], "face": "(11-20)", "cells_in_the_ending": 1, "outer_planes_before_relaxing": "In₂N₂, In₂N₂ at 1.8 Å", "on_the_relaxed_bare_face": "each element's outermost atom lies at a depth of 0.0 Å for N and 0.2 Å for In", "hse06_gap_eV": 0.68, "r2scan_rvv10_gap_without_spin_orbit_coupling_eV": 0.04, "spin_orbit_coupling_included": true, "bare_ionisation_energy_eV": 5.95, "bare_electron_affinity_eV": 5.27}, "film": {"formula": "ScSb", "space_group": "Fm-3m", "lattice_lengths_A": [5.872, 5.872, 5.872], "face": "(100)", "cells_in_the_ending": 1, "outer_planes_before_relaxing": "ScSb, ScSb at 2.9 Å", "on_the_relaxed_bare_face": "each element's outermost atom lies at a depth of 0.0 Å for Sb and 0.3 Å for Sc", "note": "The lattice lengths are the unstrained crystal's, and the bare levels the strained film's.", "bare_work_function_eV": 4.27}, "fit": "2 cells of ScSb(100) on 1 of InN(11-20), with [010] along [0001], in 35.1 Å² and 68 atoms; the film is strained by +4.4% and −2.5% in the plane and −0.1% along its normal", "values": {"electron_barrier_eV": -0.93, "hole_barrier_eV": 1.61, "work_of_separation_J_per_m2": 2.42, "shortest_distance_across_A": 2.06, "interface_dipole_eV": -0.07}, "standard_errors": {"electron_barrier_eV": 0.93, "hole_barrier_eV": 0.93, "interface_dipole_eV": 0.93}, "definitions": {"electron_barrier_eV": "The substrate's conduction edge less the Fermi level.", "hole_barrier_eV": "The Fermi level less the substrate's valence edge.", "work_of_separation_J_per_m2": "The energy to part the interface into two relaxed slabs, with the film still strained.", "shortest_distance_across_A": "The shortest distance between an atom of the substrate and one of the film.", "interface_dipole_eV": "How far joining raises the film's levels against the substrate's, from where a common vacuum level puts them.", "standard_errors": "Rough allowances for tied endings, a field in a slab, charge in r²SCAN's bands or a semimetal's gap on the k-mesh. They aren't statistical, and leave out the method's own error."}, "search": ["the learned potential PET-MAD, with D3's dispersion, relaxed 32 placings, and has a work of separation of 2.38 J/m² for this one", "InN ends, before relaxing and in one cell of its face, in In₂N₂, In₂N₂ at 1.8 Å", "ScSb ends, before relaxing and in one cell of its face, in ScSb, ScSb at 2.9 Å"], "other_endings": [], "bonding": "shortest distance across 2.06 Å (Sc–N, the film's atom first); contacts within 1.17 times their covalent radii and 0.7 Å of both atoms' shortest: Sc–N 5.7 per nm² at 2.06 Å, Sb–In 5.7 per nm² at 2.77 Å", "structure": {"cell_A": [[5.723, 0.0, 0.0], [0.0, 6.132, 0.0], [0.0, 0.0, 46.08]], "symbols": "In In N N In In N N In In N N In In N N In In N N In In N N In In N N In In N N In In N N In In N N In In N N In In N N In In N N Sc Sb Sc Sb Sc Sb Sc Sb Sc Sb Sc Sb Sc Sb Sc Sb", "substrate_atoms": 52, "positions_from_the_learned_potential_A": [[5.6, 3.88, 6.98], [2.74, 2.25, 6.98], [3.57, 4.13, 6.73], [0.71, 2.0, 6.73], [0.01, 0.99, 8.48], [2.87, 5.14, 8.48], [3.57, 1.03, 8.53], [0.71, 5.1, 8.53], [0.0, 4.08, 10.32], [2.87, 2.05, 10.32], [3.56, 4.1, 10.28], [0.7, 2.03, 10.28], [0.01, 1.02, 12.06], [2.87, 5.11, 12.06], [3.57, 1.02, 12.06], [0.7, 5.11, 12.06], [0.01, 4.09, 13.83], [2.87, 2.04, 13.83], [3.57, 4.09, 13.83], [0.7, 2.04, 13.83], [0.01, 1.02, 15.6], [2.87, 5.11, 15.6], [3.57, 1.02, 15.6], [0.7, 5.11, 15.6], [0.01, 4.09, 17.37], [2.87, 2.04, 17.37], [3.57, 4.09, 17.37], [0.7, 2.04, 17.37], [0.01, 1.02, 19.14], [2.87, 5.11, 19.14], [3.57, 1.02, 19.14], [0.7, 5.11, 19.14], [0.01, 4.09, 20.91], [2.87, 2.04, 20.91], [3.57, 4.09, 20.91], [0.7, 2.04, 20.91], [0.01, 1.02, 22.68], [2.87, 5.11, 22.68], [3.57, 1.02, 22.68], [0.7, 5.11, 22.68], [5.72, 4.07, 24.41], [2.86, 2.06, 24.41], [3.56, 4.1, 24.48], [0.7, 2.03, 24.48], [0.0, 1.0, 26.23], [2.86, 5.13, 26.23], [3.56, 1.04, 26.2], [0.7, 5.09, 26.2], [0.0, 4.04, 27.89], [2.86, 2.09, 27.89], [3.54, 4.16, 28.03], [0.69, 1.97, 28.03], [0.5, 4.6, 39.06], [0.5, 1.54, 39.35], [0.5, 1.53, 36.33], [0.5, 4.6, 36.24], [0.48, 4.54, 33.38], [0.49, 1.51, 33.32], [0.64, 1.65, 30.08], [0.67, 4.76, 30.49], [3.36, 1.54, 39.06], [3.36, 4.6, 39.35], [3.36, 4.6, 36.33], [3.36, 1.53, 36.24], [3.34, 1.6, 33.38], [3.35, 4.63, 33.32], [3.5, 4.49, 30.07], [3.54, 1.38, 30.49]], "relaxed_positions_A": [[5.6, 3.88, 6.98], [2.74, 2.25, 6.98], [3.57, 4.13, 6.73], [0.71, 2.0, 6.73], [0.01, 0.99, 8.48], [2.87, 5.14, 8.48], [3.57, 1.03, 8.53], [0.71, 5.1, 8.53], [0.0, 4.08, 10.32], [2.87, 2.05, 10.32], [3.56, 4.1, 10.28], [0.7, 2.03, 10.28], [0.01, 1.02, 12.06], [2.87, 5.11, 12.06], [3.57, 1.02, 12.06], [0.7, 5.11, 12.06], [0.01, 4.09, 13.83], [2.87, 2.04, 13.83], [3.57, 4.09, 13.83], [0.7, 2.04, 13.83], [0.01, 1.02, 15.6], [2.87, 5.11, 15.6], [3.57, 1.02, 15.6], [0.7, 5.11, 15.6], [0.01, 4.09, 17.37], [2.87, 2.04, 17.37], [3.57, 4.09, 17.37], [0.7, 2.04, 17.37], [0.01, 1.02, 19.14], [2.87, 5.11, 19.14], [3.57, 1.02, 19.14], [0.7, 5.11, 19.14], [0.01, 4.09, 20.91], [2.87, 2.04, 20.91], [3.57, 4.09, 20.91], [0.7, 2.04, 20.91], [0.01, 1.02, 22.68], [2.87, 5.11, 22.68], [3.57, 1.02, 22.68], [0.7, 5.11, 22.68], [5.72, 4.07, 24.42], [2.86, 2.06, 24.42], [3.56, 4.1, 24.47], [0.7, 2.03, 24.47], [0.0, 1.0, 26.24], [2.87, 5.14, 26.24], [3.57, 1.04, 26.2], [0.7, 5.09, 26.2], [0.0, 4.04, 27.9], [2.86, 2.09, 27.9], [3.55, 4.16, 28.03], [0.68, 1.97, 28.03], [0.49, 4.6, 39.08], [0.49, 1.54, 39.37], [0.49, 1.53, 36.35], [0.49, 4.6, 36.26], [0.48, 4.6, 33.4], [0.49, 1.55, 33.34], [0.64, 1.62, 30.06], [0.67, 4.74, 30.5], [3.35, 1.54, 39.08], [3.35, 4.6, 39.37], [3.35, 4.6, 36.35], [3.35, 1.53, 36.26], [3.34, 1.53, 33.4], [3.35, 4.58, 33.34], [3.5, 4.52, 30.06], [3.53, 1.4, 30.5]], "largest_force_eV_per_A": 0.029}, "notes_on_the_results": {"warnings": ["r²SCAN all but closes InN's gap, so its edges are less sure.", "The Fermi level has reached r²SCAN's own conduction band, whose carriers hold it back, so the barriers are less sure. The edges are read just behind the relaxed atoms.", "A negative barrier's size isn't reliable, since the edges were corrected after the charge had settled, and the k-mesh misses the band's extremum. It means that there is little or no barrier, and that the other is about the gap."]}, "run_times": ["structure search with the learned potential PET-MAD and D3 (68 atoms): 211 s on 16 vCPUs (AMD EPYC).", "r²SCAN+rVV10 potentials and edges of a bulk crystal in our DFT code (4 atoms): 4 s on 16 vCPUs (AMD EPYC).", "HSE06 band edges of a bulk crystal in our DFT code (4 atoms): 6 s on 16 vCPUs (AMD EPYC).", "r²SCAN+rVV10 relaxation of a slab in our DFT code, 3 runs (16 to 68 atoms): 37 to 99 s each on 16 vCPUs (AMD EPYC, Intel Xeon).", "r²SCAN+rVV10 single point of a slab in our DFT code, 3 runs (16 to 68 atoms): 26 to 132 s each on 16 vCPUs (AMD EPYC)."]}